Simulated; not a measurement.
{"material": "amorphous Ge₃₇Ga₁₃Se₄₁.₅S₈.₅", "family": "chalcogenide glasses", "design": {"Ge": 37, "As": 0, "Sb": 0, "Si": 0, "Ga": 13, "chalcogens": {"Se": 83, "S": 17}}, "nominal_atomic_percent": {"Ge": 37, "Ga": 13, "Se": 41.5, "S": 8.5}, "method": "One small cell of this glass, which a learned potential quenched from the melt. r²SCAN-D3 in the DFT code relaxed the atoms without spin, in a cell whose volume the potential had set, and HSE06 was run on the result. A gap lies between a cell's highest filled and lowest empty levels at Γ. The gap without tail states leaves about four orbitals per hundred atoms out of each band. The formation energy is from the elements' crystals, with no correction. The quench is many orders of magnitude faster than any real melt's, and the glass has no hydrogen or pores, so a deposited film may be denser or lighter. This composition may crystallise or unmix when it is really melted. In tests r²SCAN-D3 lowered the potential's resting cells by 20 to 75 meV/atom, so the potential's structures are approximate.", "check_against_measurements": "None of these values has been checked against measurements.", "atoms_in_the_cell": {"Ga": 10, "Ge": 29, "S": 7, "Se": 33}, "shows_crystalline_order": false, "formation_energy_ev_per_atom": -0.244, "r2scan_gap_ev": 0.742, "r2scan_gap_without_tail_states_ev": 1.56, "hse06_gap_ev": 1.049, "hse06_gap_without_tail_states_ev": 1.927, "relaxation": {"converged": true, "steps": 10, "energy_change_ev": -1.845, "largest_force_left_ev_per_angstrom": 0.035}, "structure_from_the_learned_potential": {"cubic_cell_side_angstrom": 12.718, "positions_angstrom": {"Ga": [[8.849, 6.805, 2.297], [8.03, 4.606, 5.148], [7.387, 12.109, 2.087], [3.92, 5.172, 5.123], [9.31, 6.476, 11.132], [10.408, 3.147, 10.544], [7.711, 9.115, 8.908], [5.938, 4.968, 0.785], [2.275, 10.95, 6.921], [10.986, 3.074, 6.957]], "Ge": [[3.26, 1.879, 2.189], [8.002, 10.792, 5.83], [4.672, 10.813, 9.61], [9.941, 0.321, 12.475], [5.427, 6.979, 9.556], [1.258, 7.764, 5.399], [0.57, 0.517, 12.05], [4.513, 1.062, 11.535], [6.71, 7.595, 3.388], [4.749, 3.997, 8.262], [1.28, 10.09, 10.089], [1.107, 11.779, 1.623], [3.012, 5.184, 2.809], [0.491, 1.06, 4.891], [5.392, 9.853, 3.345], [10.845, 10.238, 2.67], [0.097, 11.279, 4.063], [0.368, 7.654, 1.201], [9.823, 2.991, 2.976], [5.606, 3.008, 2.308], [7.641, 0.451, 11.229], [1.52, 2.428, 6.854], [9.853, 11.68, 7.347], [0.83, 1.343, 9.233], [7.165, 3.053, 8.318], [3.383, 7.237, 12.092], [11.319, 10.123, 5.921], [10.614, 8.172, 1.224], [4.938, 0.129, 8.157]], "S": [[4.028, 1.921, 9.314], [11.169, 1.709, 8.868], [3.663, 12.596, 6.352], [8.927, 4.169, 7.254], [1.97, 9.895, 4.83], [3.827, 3.124, 6.2], [9.614, 10.274, 9.114]], "Se": [[1.121, 2.571, 3.108], [7.454, 2.615, 3.974], [12.073, 7.996, 6.775], [6.356, 9.563, 6.987], [0.443, 11.748, 8.264], [0.212, 4.423, 6.814], [2.809, 2.504, 12.61], [1.804, 9.522, 0.908], [7.946, 2.919, 10.641], [3.136, 11.587, 11.293], [11.388, 2.296, 12.643], [10.006, 5.388, 3.98], [11.203, 5.319, 10.328], [4.876, 5.197, 11.294], [8.368, 5.255, 0.437], [3.149, 9.29, 8.465], [4.725, 6.895, 1.857], [0.861, 6.493, 3.357], [11.551, 11.494, 11.642], [6.162, 9.288, 10.815], [6.546, 10.083, 1.226], [9.951, 8.699, 11.762], [9.799, 12.423, 2.201], [6.772, 1.356, 0.848], [10.773, 1.628, 5.037], [7.124, 0.822, 7.476], [1.247, 6.051, 12.399], [7.918, 6.652, 9.078], [6.496, 12.017, 4.344], [3.385, 12.244, 2.322], [6.236, 6.171, 5.382], [9.406, 9.257, 4.476], [2.909, 6.691, 6.659]]}}, "structure_relaxed_by_dft": {"cubic_cell_side_angstrom": 12.718, "positions_angstrom": {"Ga": [[8.795, 6.627, 2.351], [8.142, 4.403, 5.151], [7.462, 11.925, 2.088], [3.878, 5.227, 5.008], [9.115, 6.43, 11.25], [10.494, 3.155, 10.605], [7.635, 9.083, 8.721], [5.779, 4.854, 0.65], [2.391, 11.018, 6.793], [11.094, 3.043, 7.032]], "Ge": [[3.193, 2.044, 1.934], [7.992, 10.857, 5.777], [4.462, 10.855, 9.628], [9.917, 0.063, 12.29], [5.304, 7.023, 9.447], [1.31, 7.872, 5.359], [0.566, 0.533, 11.946], [4.265, 1.045, 11.642], [6.752, 7.612, 3.521], [4.85, 3.985, 8.337], [0.95, 10.14, 9.854], [1.025, 12.005, 1.665], [2.949, 5.183, 2.698], [0.899, 1.015, 4.954], [5.257, 9.746, 3.196], [10.918, 10.126, 2.654], [0.121, 11.277, 4.09], [0.24, 7.791, 1.218], [10.125, 2.822, 3.171], [5.513, 3.036, 2.416], [7.358, 0.505, 11.422], [1.582, 2.554, 6.928], [9.794, 11.826, 7.395], [0.842, 1.386, 9.249], [7.264, 2.894, 8.29], [3.448, 7.639, 12.369], [11.342, 10.318, 5.998], [10.439, 8.151, 1.248], [4.989, 0.1, 8.181]], "S": [[4.106, 1.89, 9.321], [11.198, 1.734, 8.939], [3.855, 12.612, 6.295], [9.019, 4.063, 7.32], [2.035, 9.986, 4.723], [3.81, 3.246, 6.327], [9.41, 10.334, 9.085]], "Se": [[1.102, 2.539, 3.047], [7.954, 2.27, 4.233], [12.263, 8.258, 6.878], [6.362, 9.425, 6.752], [0.443, 11.849, 8.01], [0.222, 4.524, 6.87], [2.473, 2.537, 12.337], [1.722, 9.642, 1.176], [7.982, 2.857, 10.646], [2.829, 11.595, 11.207], [11.307, 2.082, 12.633], [10.06, 5.353, 4.055], [11.084, 5.375, 10.432], [4.564, 5.508, 11.291], [8.245, 5.154, 0.463], [3.073, 9.36, 8.416], [4.813, 6.834, 1.929], [0.885, 6.516, 3.371], [11.626, 11.357, 11.507], [6.055, 9.409, 10.612], [6.704, 9.889, 1.185], [9.829, 8.626, 11.77], [9.883, 12.292, 2.092], [7.057, 1.386, 1.064], [11.172, 1.468, 5.193], [7.258, 0.563, 7.706], [1.363, 6.358, 12.432], [7.753, 6.634, 9.179], [6.419, 11.878, 4.239], [3.383, 12.388, 2.139], [6.297, 5.933, 5.408], [9.524, 9.284, 4.518], [3.019, 6.864, 6.556]]}}, "run_times": ["a learned potential's quench at 0.5 K/ps in LAMMPS, 4 melts to a run, 4 runs (400 atoms): 7,527 to 7,670 s each on 4 vCPUs (AMD EPYC).", "a learned potential's quench of 6 small cells in LAMMPS (79 atoms): 335 s on 4 vCPUs (AMD EPYC).", "r²SCAN-D3 relaxation, 6 runs (77 to 80 atoms): 99 to 265 s each on 16 vCPUs (AMD EPYC, Intel Xeon).", "r²SCAN-D3 single point, 6 runs (77 to 80 atoms): 8 to 15 s each on 16 vCPUs (AMD EPYC).", "HSE06 single point, 6 runs (77 to 80 atoms): 23 to 38 s each on 16 vCPUs (AMD EPYC)."]}